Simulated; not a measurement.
{"subject": "Diffusion of N as an interstitial along the (112)[1-10] symmetric tilt boundary of WSi2 (C11b)", "series": ["Interstitials diffusing along the (112)[1-10] symmetric tilt boundary of WSi2 (C11b), in which the moving element changes", "Diffusion of N as an interstitial along grain boundaries of WSi2 (C11b), in which the boundary changes"], "method": "Plane-wave PAW r²SCAN, at a cutoff of 510 eV, with no spin–orbit coupling, zero-point energy, tunnelling or entropy. The periodic cell has 168 sites and one defect, 9.1 Å from its images. Its size is fixed, as are the atoms at its second boundary, 14.1 Å away. The perfect crystal's cell has 81 sites, and meshes that are about as dense. The perfect crystal's lowest form was also relaxed in r²SCAN in a cell of 432 sites. That changes its lowest energy by -0.07 eV in r²SCAN, -0.06 eV in PBEsol and -0.06 eV in RPBE, and the segregation energies count from there. The perfect crystal's barriers are still the smaller cell's. A learned potential proposed the defect's forms and the hops between them, some of several atoms at once, within about 4.5 Å of the boundary. An optimiser of ours then relaxed on r²SCAN's forces the forms that might be lowest, and the forms and saddles of the lowest routes, aiming at 0.03 eV/Å, on 5 k-points and with a Gaussian smearing of 0.25 eV. Those runs had no spin. Hops in which atoms pass from site to site in a ring round the cell, or that take an antisite about half its width from the rest of the defect, were left out. Each relaxed hop was traced from end to end, in steps that move no atom by more than about 1 Å, so a short one may have no points but its ends and its top. No frequencies were calculated. Each energy is a single point on 24 k-points, with a search for lower electronic states, extrapolated from a smearing of 0.15 eV. There the program solves a few k-points and interpolates to the rest, and the search's trials take a coarser mesh. The other methods are such single points on r²SCAN's deciding structures, on 24 k-points, scaled to their own volume of WSi2: PBEsol (480 eV, lengths × 0.9988) and RPBE (480 eV, lengths × 1.011). Lengths, charges and moments are r²SCAN's. A route is a chain of hops that carries N on without end, at least partly along the named direction, and its migration barrier is its highest point over that defect's lowest form. Each migration barrier counts from the lowest state in its own cell, so where the boundary binds the mover it can have a higher one than the crystal and still carry more.", "known_errors": "In random cases without a gap, a second search, twice as hard and on another potential, changed the easiest direction's value by 0.03 eV on average (2% of the mean value), and by over 0.1 eV in 4 of 32, and the other direction's by 0.02 eV on average (1% of the mean value), and by over 0.1 eV in 3 of 32. In tests, mostly of metals' grain boundaries, a new search in a cell of about twice the area changed the easiest direction's value by 0.15 eV on average (8% of the mean value), and by over 0.1 eV in 7 of 12, and the other direction's by 0.13 eV on average (6% of the mean value), and by over 0.1 eV in 3 of 11. One ordered boundary or interface at 0 K isn't a real one, which is more disordered and has many routes. In MoSi2 and WSi2 a defect's energy can converge slowly with the cell's size. So a weak binding's sign may differ at a lower coverage. ", "lab_check": "Too few measurements could be compared to pass or fail our migration barriers in conducting compounds. The mean error of r²SCAN was 1.56 eV for 3 loosely measured activation energies of guests in films of TiN (205% of their size, with all of ours too high). Such measurements disagree widely, and a film may have open gaps between its grains.", "clean_boundary": {"method": "r²SCAN", "crystal": "C11b", "disorientation_deg": 60.27, "energy_J_m2": 1.663, "excess_volume_A": 0.39, "work_of_separation_J_m2": 3.43, "roomiest_hole_radius_A": 2.3, "roomiest_hole_radius_in_the_bulk_A": 1.74, "repeat_in_coincidence_cells": 1, "found_by": "A search of 8,055 trials on interatomic potentials, ranked by the learned PET-MAD, varied the grains' slide, the boundary's number of atoms and its repeat, at the crystal's composition. r²SCAN relaxed the lowest candidates, and this is the lowest of those that ended soundly, or the simplest that ties with it. Another form lies within 3% of its energy."}, "in_the_perfect_crystal": [{"defect": "N as an interstitial", "searched": {"PET-MAD": {"starts": 34, "forms": 4, "paths": 74}, "r²SCAN": {"forms": 3, "paths": 3}}, "forms": [{"form": "A", "N": {"neighbours_A": {"Si": [1.76, 1.76], "W": [2.04, 2.04]}, "next_atom_beyond_those_A": 2.51, "Voronoi_volume_A3": 8.5, "Bader_charge_e": -2.2}, "over_the_lowest_form_eV": {"r²SCAN": 0.0}}, {"form": "B", "N": {"neighbours_A": {"Si": [1.72, 1.72], "W": [1.98]}, "next_atom_beyond_those_A": 2.37, "Voronoi_volume_A3": 9.6, "Bader_charge_e": -2.15}, "over_the_lowest_form_eV": {"r²SCAN": 0.58}}, {"form": "C", "N": {"neighbours_A": {"Si": [1.73, 1.73], "W": [2.02, 2.03]}, "next_atom_beyond_those_A": 2.78, "Voronoi_volume_A3": 9.3, "Bader_charge_e": -2.15}, "over_the_lowest_form_eV": {"r²SCAN": 0.6}}], "main_hops": [{"hop": 1, "between_forms": ["B", "C"], "atoms_that_move_A": [["N", 0.56]], "N_at_the_top": {"neighbours_A": {"Si": [1.72, 1.72], "W": [1.98, 2.17]}, "next_atom_beyond_those_A": 2.71, "Voronoi_volume_A3": 9.6, "Bader_charge_e": -2.14}, "top_over_its_two_ends_eV": {"r²SCAN": [0.06, 0.04]}, "top_over_the_lowest_form_eV": {"r²SCAN": 0.64}}, {"hop": 2, "between_forms": ["B", "B"], "atoms_that_move_A": [["N", 0.85]], "N_at_the_top": {"neighbours_A": {"Si": [1.72, 1.72], "W": [1.98, 2.18]}, "next_atom_beyond_those_A": 2.69, "Voronoi_volume_A3": 9.6, "Bader_charge_e": -2.14}, "top_over_its_two_ends_eV": {"r²SCAN": [0.06, 0.06]}, "top_over_the_lowest_form_eV": {"r²SCAN": 0.64}}, {"hop": 3, "between_forms": ["C", "A"], "atoms_that_move_A": [["N", 1.19]], "N_at_the_top": {"neighbours_A": {"Si": [1.74, 1.96], "W": [1.97, 1.97]}, "next_atom_beyond_those_A": 2.37, "Voronoi_volume_A3": 8.9, "Bader_charge_e": -2.04}, "top_over_its_two_ends_eV": {"r²SCAN": [0.28, 0.89]}, "top_over_the_lowest_form_eV": {"r²SCAN": 0.89}}], "lowest_route_in_any_direction": {"hops_in_a_repeat": 5, "repeat_A": 3.21, "highest_hop": 3, "migration_barrier_eV": {"r²SCAN": 0.89, "PBEsol": 0.86, "RPBE": 0.81}}}], "at_the_boundary": [{"defect": "N as an interstitial", "searched": {"PET-MAD": {"starts": 65, "forms": 16, "paths": 1199}, "r²SCAN": {"forms": 19, "paths": 29, "further_tops_looked_at": 35}}, "forms": [{"form": "A", "N": {"height_A": 1.43, "neighbours_A": {"Si": [1.76, 1.77], "W": [2.06, 2.07]}, "next_atom_beyond_those_A": 2.46, "Voronoi_volume_A3": 9.9, "Bader_charge_e": -2.16}, "over_the_lowest_form_eV": {"r²SCAN": 0.0}}, {"form": "B", "N": {"height_A": 0.4, "neighbours_A": {"Si": [1.71, 1.77, 1.83], "W": [2.13]}, "next_atom_beyond_those_A": 2.6, "Voronoi_volume_A3": 10.2, "Bader_charge_e": -2.39}, "over_the_lowest_form_eV": {"r²SCAN": 0.26}}, {"form": "C", "N": {"height_A": 1.01, "neighbours_A": {"Si": [1.73, 1.81, 1.82], "W": [2.12]}, "next_atom_beyond_those_A": 2.66, "Voronoi_volume_A3": 9.7, "Bader_charge_e": -2.39}, "atoms_between_sites": ["N", "Si", "Si"], "host_atoms_well_off_their_sites": 2, "over_the_lowest_form_eV": {"r²SCAN": 0.39}}, {"form": "D", "N": {"height_A": 0.71, "neighbours_A": {"Si": [1.71, 1.78, 1.89], "W": [2.16]}, "next_atom_beyond_those_A": 2.84, "Voronoi_volume_A3": 11.1, "Bader_charge_e": -2.33}, "over_the_lowest_form_eV": {"r²SCAN": 0.51}}, {"form": "E", "N": {"height_A": 0.64, "neighbours_A": {"Si": [1.77, 1.82]}, "next_atom_beyond_those_A": 2.13, "Voronoi_volume_A3": 11.1, "Bader_charge_e": -2.16}, "atoms_between_sites": ["N", "Si"], "host_atoms_well_off_their_sites": 1, "over_the_lowest_form_eV": {"r²SCAN": 0.77}}, {"form": "F", "N": {"height_A": 0.86, "neighbours_A": {"Si": [1.72, 1.8]}, "next_atom_beyond_those_A": 2.28, "Voronoi_volume_A3": 11.7}, "atoms_between_sites": ["N", "Si"], "host_atoms_well_off_their_sites": 1, "over_the_lowest_form_eV": {"r²SCAN": 0.79}}], "main_hops": [{"hop": 1, "between_forms": ["B", "D"], "atoms_that_move_A": [["N", 1.38], ["Si", 0.87]], "N_at_the_top": {"height_A": 0.71, "neighbours_A": {"Si": [1.71, 1.78, 1.89], "W": [2.16]}, "next_atom_beyond_those_A": 2.84, "Voronoi_volume_A3": 11.1, "Bader_charge_e": -2.33}, "top": "Its higher end, as no barrier was found between the two.", "top_over_its_two_ends_eV": {"r²SCAN": [0.24, 0.0]}, "top_over_the_lowest_form_eV": {"r²SCAN": 0.51}}, {"hop": 2, "between_forms": ["D", "A"], "atoms_that_move_A": [["N", 2.58]], "N_at_the_top": {"height_A": 0.83, "neighbours_A": {"Si": [1.74, 1.77], "W": [2.04]}, "next_atom_beyond_those_A": 2.5, "Voronoi_volume_A3": 11.7, "Bader_charge_e": -2.03}, "top_over_its_two_ends_eV": {"r²SCAN": [0.29, 0.79]}, "top_over_the_lowest_form_eV": {"r²SCAN": 0.79}}, {"hop": 3, "between_forms": ["F", "C"], "atoms_that_move_A": [["Si", 1.23], ["Si", 1.22]], "Si_at_the_top": {"height_A": 0.02, "neighbours_A": {"W": [2.35, 2.37, 2.48, 2.51], "Si": [2.41]}, "next_atom_beyond_those_A": 2.82, "Voronoi_volume_A3": 14.6}, "top": "A saddle that converged only to 0.21 eV/Å.", "top_over_its_two_ends_eV": {"r²SCAN": [0.0, 0.4]}, "top_over_the_lowest_form_eV": {"r²SCAN": 0.8}}, {"hop": 4, "between_forms": ["D", "E"], "atoms_that_move_A": [["Si", 1.45]], "Si_at_the_top": {"height_A": 1.04, "neighbours_A": {"N": [1.72]}, "next_atom_beyond_those_A": 2.27, "Voronoi_volume_A3": 12.9, "Bader_charge_e": 1.0}, "top_over_its_two_ends_eV": {"r²SCAN": [0.39, 0.13]}, "top_over_the_lowest_form_eV": {"r²SCAN": 0.9}}, {"hop": 5, "between_forms": ["F", "E"], "atoms_that_move_A": [["Si", 0.96]], "Si_at_the_top": {"height_A": 0.31, "neighbours_A": {"N": [2.27], "W": [2.29, 2.44, 2.48, 2.59], "Si": [2.33, 2.79]}, "next_atom_beyond_those_A": 3.07, "Voronoi_volume_A3": 13.5, "Bader_charge_e": 0.28}, "top_over_its_two_ends_eV": {"r²SCAN": [0.14, 0.17]}, "top_over_the_lowest_form_eV": {"r²SCAN": 0.93}}, {"hop": 6, "between_forms": ["B", "A"], "atoms_that_move_A": [["N", 2.32]], "N_at_the_top": {"height_A": 0.79, "neighbours_A": {"Si": [1.71, 2.18], "W": [1.94, 2.16]}, "next_atom_beyond_those_A": 2.51, "Voronoi_volume_A3": 11.2, "Bader_charge_e": -1.84}, "top_over_its_two_ends_eV": {"r²SCAN": [0.89, 1.16]}, "top_over_the_lowest_form_eV": {"r²SCAN": 1.16}}], "lowest_route_along_[1-10]": {"hops_in_a_repeat": 13, "repeat_A": {"[1-10]": 4.54, "[11-1]": 0.0}, "highest_hop": 5, "migration_barrier_eV": {"r²SCAN": 0.93, "PBEsol": 0.95, "RPBE": 0.95}}, "lowest_route_along_[11-1]": {"hops_in_a_repeat": 3, "repeat_A": {"[1-10]": 0.0, "[11-1]": 4.52}, "highest_hop": 6, "migration_barrier_eV": {"r²SCAN": 1.16, "PBEsol": 1.1, "RPBE": 1.07}}}], "result": {"in the perfect crystal": {"migration_barrier_eV": {"r²SCAN": 0.89, "PBEsol": 0.86, "RPBE": 0.81}}, "along [1-10]": {"migration_barrier_eV": {"r²SCAN": 0.93, "PBEsol": 0.95, "RPBE": 0.95}}, "along [11-1]": {"migration_barrier_eV": {"r²SCAN": 1.16, "PBEsol": 1.1, "RPBE": 1.07}}, "segregation_energy_eV_negative_if_bound": {"r²SCAN": -1.47, "PBEsol": -1.32, "RPBE": -1.28}, "easiest_top_over_the_lowest_state_in_the_perfect_crystal_eV": {"r²SCAN": -0.54, "PBEsol": -0.37, "RPBE": -0.33}, "easiest_direction_less_the_perfect_crystal_eV": {"r²SCAN": 0.05, "PBEsol": 0.1, "RPBE": 0.13}, "agreement": "In PBEsol and RPBE the migration barrier is higher along the boundary. In r²SCAN the difference is within 0.05 eV of zero. They span 0.08 eV, or 62% of the largest.", "with_the_segregation_energy_counted": {"about": "That difference plus the segregation energy is the change in the activation energy of the flux that this defect carries, while it's dilute and in equilibrium with the perfect crystal. A strongly bound one soon fills its sites, and then gains less. Another defect may carry more.", "easiest_direction_less_the_perfect_crystal_eV": {"r²SCAN": -1.43, "PBEsol": -1.22, "RPBE": -1.15}, "agreement": "The methods agree on the sign. In r²SCAN, PBEsol and RPBE that flux has a lower activation energy along the boundary. They span 0.28 eV, or 20% of the largest."}, "log10_rates": {"about": "The common logarithm of (kT/h) exp(−E/kT), per second, with that migration barrier as E. The prefactor is assumed, and entropies and correlation are left out, so it may be off by a few powers of ten. It's for a defect that is already there.", "at_100_C": {"easiest direction": {"r²SCAN": 0.3, "PBEsol": 0.1, "RPBE": 0.1, "spread": 0.2}, "perfect crystal": {"r²SCAN": 0.9, "PBEsol": 1.3, "RPBE": 2.0, "spread": 1.1}}, "at_400_C": {"easiest direction": {"r²SCAN": 6.2, "PBEsol": 6.0, "RPBE": 6.0, "spread": 0.2}, "perfect crystal": {"r²SCAN": 6.5, "PBEsol": 6.7, "RPBE": 7.1, "spread": 0.6}}}}, "structures": {"of": "N as an interstitial, at the boundary, relaxed in r²SCAN", "cell_A": [[9.0838, 0.0, 0.0], [4.5419, 9.0292, 0.0], [0.0, 0.0, 28.2656]], "boundary_at_z_A": 14.13, "symbols": "W Si Si Si Si W Si Si Si Si W Si Si Si Si W Si Si Si Si W Si Si W Si Si W Si Si W Si Si W Si Si W Si Si W Si Si W Si Si W Si Si W Si Si W Si Si W Si Si W W Si Si W Si Si W Si Si W Si Si W Si Si W Si Si W Si Si W Si Si W Si Si W Si Si W Si Si W Si Si W W Si Si W Si Si W Si Si W Si Si W Si Si W Si Si W Si Si W Si Si W Si Si W Si Si W Si Si W Si Si W W Si Si W Si Si W Si Si W Si Si W Si Si W Si Si W Si Si W Si Si W Si Si W Si Si W Si Si W Si Si W N", "lowest_form_A": [[1.14, 0.5, 0.0], [3.41, 3.99, 1.12], [1.14, 2.72, 1.34], [1.14, 2.72, 26.92], [3.41, 3.99, 27.15], [5.68, 0.5, 0.0], [7.95, 3.99, 1.12], [5.68, 2.72, 1.34], [5.68, 2.72, 26.92], [7.95, 3.99, 27.15], [5.68, 5.01, 0.0], [7.95, 8.51, 1.12], [5.68, 7.23, 1.34], [5.68, 7.23, 26.92], [7.95, 8.51, 27.15], [10.22, 5.01, 0.0], [12.49, 8.51, 1.12], [10.22, 7.23, 1.34], [10.22, 7.23, 26.92], [12.49, 8.51, 27.15], [3.4, 1.68, 2.2], [1.12, 0.54, 2.76], [3.39, 3.95, 3.55], [1.12, 2.81, 4.09], [3.39, 1.69, 4.75], [1.11, 0.55, 5.41], [3.38, 3.95, 6.09], [1.11, 2.83, 6.7], [3.38, 1.69, 7.4], [1.1, 0.57, 8.01], [3.37, 3.97, 8.69], [1.1, 2.83, 9.35], [3.36, 1.71, 10.01], [1.09, 0.58, 10.56], [3.36, 3.99, 11.32], [1.09, 2.83, 11.89], [3.36, 1.78, 12.75], [1.1, 0.53, 12.99], [3.18, 4.04, 13.9], [1.13, 0.48, 15.24], [3.4, 1.74, 15.42], [1.17, 2.83, 16.34], [3.4, 3.97, 17.02], [1.17, 0.57, 17.69], [3.44, 1.7, 18.24], [1.18, 2.82, 18.9], [3.45, 3.95, 19.6], [1.17, 0.56, 20.25], [3.43, 1.68, 20.87], [1.16, 2.82, 21.56], [3.43, 3.94, 22.18], [1.16, 0.54, 22.85], [3.43, 1.68, 23.52], [1.15, 2.8, 24.18], [3.42, 3.94, 24.72], [1.15, 0.54, 25.51], [3.42, 1.68, 26.06], [7.94, 1.68, 2.2], [5.66, 0.54, 2.76], [7.93, 3.95, 3.55], [5.66, 2.81, 4.09], [7.93, 1.69, 4.75], [5.65, 0.55, 5.41], [7.92, 3.95, 6.09], [5.65, 2.83, 6.71], [7.92, 1.69, 7.4], [5.64, 0.57, 8.01], [7.91, 3.98, 8.7], [5.64, 2.83, 9.36], [7.91, 1.72, 10.01], [5.64, 0.58, 10.56], [7.9, 3.98, 11.35], [5.64, 2.84, 11.9], [7.91, 1.81, 12.77], [5.63, 0.53, 13.01], [7.92, 4.01, 14.13], [5.68, 0.53, 15.26], [7.96, 1.78, 15.46], [5.79, 2.71, 16.44], [8.0, 3.97, 16.9], [5.73, 0.54, 17.7], [8.01, 1.7, 18.27], [5.72, 2.8, 18.95], [7.99, 3.96, 19.57], [5.7, 0.55, 20.26], [7.98, 1.68, 20.87], [5.71, 2.81, 21.57], [7.97, 3.94, 22.18], [5.7, 0.54, 22.86], [7.97, 1.68, 23.52], [5.7, 2.8, 24.18], [7.96, 3.94, 24.72], [5.69, 0.54, 25.51], [7.96, 1.68, 26.06], [7.94, 6.19, 2.2], [5.66, 5.06, 2.76], [7.93, 8.46, 3.55], [5.66, 7.32, 4.09], [7.93, 6.2, 4.75], [5.65, 5.07, 5.41], [7.92, 8.47, 6.09], [5.65, 7.35, 6.7], [7.92, 6.21, 7.4], [5.64, 5.09, 8.01], [7.91, 8.49, 8.69], [5.64, 7.35, 9.36], [7.9, 6.23, 10.01], [5.63, 5.09, 10.57], [7.9, 8.49, 11.35], [5.62, 7.36, 11.9], [7.87, 6.3, 12.77], [5.58, 5.05, 13.03], [7.9, 8.51, 14.1], [5.78, 5.05, 15.3], [8.0, 6.32, 15.47], [5.7, 7.31, 16.36], [7.96, 8.48, 16.9], [5.77, 5.08, 17.76], [7.99, 6.22, 18.26], [5.71, 7.34, 18.91], [7.98, 8.47, 19.57], [5.71, 5.07, 20.27], [7.98, 6.2, 20.87], [5.7, 7.33, 21.56], [7.97, 8.46, 22.17], [5.7, 5.06, 22.86], [7.97, 6.2, 23.52], [5.69, 7.32, 24.18], [7.96, 8.46, 24.72], [5.69, 5.05, 25.51], [7.96, 6.19, 26.06], [12.48, 6.19, 2.2], [10.21, 5.06, 2.76], [12.47, 8.46, 3.55], [10.2, 7.32, 4.09], [12.47, 6.2, 4.75], [10.2, 5.07, 5.41], [12.46, 8.47, 6.09], [10.19, 7.35, 6.7], [12.46, 6.21, 7.39], [10.18, 5.09, 8.0], [12.45, 8.49, 8.69], [10.18, 7.35, 9.35], [12.45, 6.23, 9.98], [10.18, 5.1, 10.55], [12.44, 8.5, 11.34], [10.16, 7.37, 11.88], [12.43, 6.32, 12.74], [10.09, 5.05, 12.98], [12.47, 8.56, 14.1], [10.26, 5.03, 15.24], [12.42, 6.38, 15.38], [10.22, 7.35, 16.36], [12.51, 8.47, 16.91], [10.23, 5.09, 17.68], [12.52, 6.19, 18.24], [10.25, 7.33, 18.91], [12.52, 8.48, 19.57], [10.26, 5.07, 20.25], [12.52, 6.2, 20.87], [10.25, 7.33, 21.56], [12.51, 8.46, 22.17], [10.24, 5.05, 22.85], [12.51, 6.2, 23.52], [10.24, 7.32, 24.18], [12.5, 8.46, 24.72], [10.23, 5.05, 25.51], [12.5, 6.19, 26.06], [4.41, 3.98, 15.56]], "top_of_the_easiest_route_A": [[1.14, 0.5, 0.0], [3.41, 3.99, 1.12], [1.14, 2.72, 1.34], [1.14, 2.72, 26.92], [3.41, 3.99, 27.15], [5.68, 0.5, 0.0], [7.95, 3.99, 1.12], [5.68, 2.72, 1.34], [5.68, 2.72, 26.92], [7.95, 3.99, 27.15], [5.68, 5.01, 0.0], [7.95, 8.51, 1.12], [5.68, 7.23, 1.34], [5.68, 7.23, 26.92], [7.95, 8.51, 27.15], [10.22, 5.01, 0.0], [12.49, 8.51, 1.12], [10.22, 7.23, 1.34], [10.22, 7.23, 26.92], [12.49, 8.51, 27.15], [3.42, 1.67, 2.21], [1.14, 0.53, 2.76], [3.42, 3.93, 3.56], [1.15, 2.79, 4.1], [3.42, 1.66, 4.76], [1.16, 0.52, 5.42], [3.43, 3.91, 6.1], [1.16, 2.79, 6.72], [3.43, 1.65, 7.42], [1.17, 0.53, 8.02], [3.43, 3.92, 8.71], [1.16, 2.77, 9.41], [3.43, 1.66, 10.07], [1.17, 0.46, 10.62], [3.43, 3.92, 11.39], [1.15, 2.77, 11.99], [3.37, 1.76, 12.83], [0.9, -1.12, 13.82], [3.42, 4.03, 14.15], [0.91, 0.92, 14.96], [3.4, 1.85, 15.56], [1.1, 2.91, 16.37], [3.37, 4.03, 16.92], [1.1, 0.64, 17.62], [3.37, 1.76, 18.24], [1.1, 2.87, 18.91], [3.38, 4.01, 19.56], [1.1, 0.61, 20.22], [3.38, 1.72, 20.86], [1.11, 2.86, 21.55], [3.38, 3.98, 22.16], [1.12, 0.57, 22.84], [3.39, 1.71, 23.51], [1.12, 2.83, 24.17], [3.39, 3.96, 24.71], [1.12, 0.55, 25.5], [3.4, 1.68, 26.06], [7.96, 1.67, 2.21], [5.69, 0.53, 2.76], [7.96, 3.93, 3.55], [5.69, 2.79, 4.09], [7.96, 1.66, 4.76], [5.7, 0.52, 5.42], [7.97, 3.91, 6.1], [5.7, 2.78, 6.7], [7.98, 1.65, 7.42], [5.7, 0.52, 8.03], [7.98, 3.91, 8.71], [5.71, 2.76, 9.36], [7.98, 1.64, 10.03], [5.72, 0.52, 10.59], [7.99, 3.91, 11.36], [5.72, 2.78, 11.89], [7.91, 1.76, 12.81], [5.6, 0.51, 13.01], [7.94, 4.03, 14.17], [5.59, 0.58, 15.28], [7.83, 1.85, 15.52], [5.63, 2.91, 16.37], [7.91, 4.04, 16.91], [5.64, 0.62, 17.71], [7.92, 1.76, 18.25], [5.65, 2.88, 18.9], [7.92, 4.02, 19.56], [5.65, 0.61, 20.25], [7.92, 1.73, 20.86], [5.65, 2.86, 21.55], [7.93, 3.98, 22.16], [5.66, 0.57, 22.85], [7.93, 1.71, 23.51], [5.66, 2.83, 24.17], [7.93, 3.96, 24.71], [5.67, 0.55, 25.5], [7.94, 1.68, 26.06], [7.96, 6.18, 2.21], [5.69, 5.04, 2.76], [7.96, 8.44, 3.55], [5.69, 7.3, 4.09], [7.97, 6.18, 4.75], [5.7, 5.03, 5.41], [7.97, 8.43, 6.09], [5.7, 7.31, 6.69], [7.98, 6.16, 7.4], [5.7, 5.03, 8.0], [7.98, 8.44, 8.71], [5.71, 7.28, 9.24], [8.02, 6.16, 9.99], [5.71, 4.98, 10.54], [7.98, 8.44, 11.35], [5.8, 7.12, 11.7], [8.02, 6.24, 12.73], [5.73, 4.97, 12.97], [7.94, 8.52, 14.04], [5.65, 5.08, 15.22], [7.95, 6.35, 15.48], [5.65, 7.44, 16.26], [7.89, 8.55, 16.88], [5.64, 5.17, 17.67], [7.9, 6.28, 18.24], [5.64, 7.39, 18.91], [7.91, 8.53, 19.55], [5.65, 5.13, 20.24], [7.92, 6.24, 20.86], [5.65, 7.38, 21.55], [7.92, 8.49, 22.16], [5.66, 5.09, 22.84], [7.93, 6.22, 23.51], [5.66, 7.34, 24.17], [7.93, 8.47, 24.71], [5.67, 5.07, 25.5], [7.94, 6.2, 26.06], [12.5, 6.18, 2.21], [10.23, 5.04, 2.76], [12.5, 8.44, 3.56], [10.24, 7.3, 4.09], [12.51, 6.18, 4.76], [10.24, 5.03, 5.42], [12.51, 8.43, 6.1], [10.24, 7.3, 6.72], [12.51, 6.16, 7.41], [10.25, 5.04, 8.02], [12.52, 8.44, 8.72], [10.26, 7.29, 9.38], [12.52, 6.17, 10.02], [10.26, 5.02, 10.58], [12.6, 8.48, 11.46], [10.26, 7.31, 11.93], [12.5, 6.3, 12.76], [10.23, 4.99, 13.01], [12.23, 8.6, 14.3], [10.19, 5.08, 15.25], [12.4, 6.34, 15.51], [10.16, 7.39, 16.38], [12.44, 8.55, 16.92], [10.18, 5.15, 17.7], [12.47, 6.28, 18.23], [10.18, 7.39, 18.91], [12.46, 8.53, 19.56], [10.19, 5.13, 20.24], [12.46, 6.24, 20.86], [10.2, 7.38, 21.55], [12.47, 8.49, 22.16], [10.2, 5.09, 22.85], [12.47, 6.22, 23.51], [10.2, 7.34, 24.17], [12.48, 8.47, 24.71], [10.21, 5.07, 25.5], [12.48, 6.2, 26.06], [6.28, 9.97, 13.42]]}, "run_times": ["search for forms and paths on the learned potential PET-MAD (169 atoms): 3,090 s on 16 vCPUs (AMD EPYC).", "r²SCAN relaxations of forms, paths and saddles in the DFT code, 74 runs (82 to 169 atoms): 37 to 9,582 s each on 8 vCPUs (AMD EPYC, AMD EPYC 9755, Intel Xeon, Intel Xeon 6975P-C).", "search for forms and paths on the learned potential PET-MAD, 21 runs (82 to 169 atoms): 3 to 2,896 s each on 8 vCPUs (AMD EPYC, Intel Xeon).", "r²SCAN single point, with a search for lower electronic states, in the DFT code, 14 runs (169 to 433 atoms): 44 to 108 s each on one H100.", "PBEsol stresses of the perfect crystal, for its lattice, in the DFT code (3 atoms): 22 s on 16 vCPUs (AMD EPYC).", "PBEsol single point, with a search for lower electronic states, in the DFT code, 6 runs (169 to 433 atoms): 24 to 39 s each on one H100.", "RPBE stresses of the perfect crystal, for its lattice, in the DFT code (3 atoms): 25 s on 16 vCPUs (AMD EPYC).", "RPBE single point, with a search for lower electronic states, in the DFT code, 6 runs (169 to 433 atoms): 26 to 43 s each on one H100.", "r²SCAN single point, with a search for lower electronic states, in the DFT code (168 atoms): 643 s on 16 vCPUs (Intel Xeon).", "PBEsol single point, with a search for lower electronic states, in the DFT code (168 atoms): 523 s on 16 vCPUs (AMD EPYC).", "RPBE single point, with a search for lower electronic states, in the DFT code (168 atoms): 443 s on 16 vCPUs (AMD EPYC).", "r²SCAN single point, with a search for lower electronic states, in the DFT code, 8 runs (81 to 82 atoms): 313 to 1,360 s each on 8 vCPUs (AMD EPYC, Intel Xeon).", "PBEsol single point, with a search for lower electronic states, in the DFT code, 4 runs (81 to 82 atoms): 125 to 681 s each on 8 vCPUs (AMD EPYC, Intel Xeon).", "RPBE single point, with a search for lower electronic states, in the DFT code, 4 runs (81 to 82 atoms): 126 to 342 s each on 8 vCPUs (AMD EPYC, Intel Xeon).", "r²SCAN relaxation (82 atoms): 91 s on 8 vCPUs (AMD EPYC).", "r²SCAN relaxation (433 atoms): 19 s on one H100."]}